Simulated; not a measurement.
{"series": "Selective deposition: Hf(MeCp)₂Me(OMe) [methoxo(methyl)bis(methylcyclopentadienyl)hafnium] on a layer of each inhibitor on amorphous HfO₂ with 6.7 OH per nm²", "what_changes": "the inhibitor", "about": "These values are gathered from the members' own records, and the series may have further members that aren't given here. A pair of members is compared in the methods that have both. The methods disagree on it if two put it in opposite orders, each by more than any stated margin, and it's otherwise too close to tell if one is within that margin. Signs are counted likewise. A percentage is null where the mean size is within the margin. Agreement between methods doesn't show that they're right.", "quantities": [{"quantity": "the whole precursor's adsorption energy on the full layer, in eV", "methods_and_checks": ["Plane-wave PAW DFT on slabs in the DFT code. Learned potentials proposed the structures, r²SCAN+rVV10 converged them, and any other method is a single point on those. Energies have no zero-point terms. Each member has the fastest of its searched reactions, by transition-state theory at 250 °C and 10 Pa, so the sort can change along the series. A product can fall back until its by-product leaves, or until a further step uses it up, which is assumed to take a second. An H atom that splits off an arriving molecule on a metal is assumed not to return. The layer is one packing in a small periodic cell, on an ideal slab, and a missing molecule repeats in every cell. A real layer has a range of gaps, and boundaries and dirt, and can spread aside to make room. A co-reactant can also change it, as by hydrolysing a silane's remaining ligands. So these numbers don't say whether a real film grows. No barrier in a layer has been checked against a measurement. Forty cases on layers were searched again, from another seed and with twice the effort. In r²SCAN+rVV10, 76 bound states moved by 0.06 eV on average (5% of the binding), and three were lower by 0.2 to 0.9 eV. 126 reactions' tops moved by 0.15 eV (13% of their mean distance from the gas's level): 12 were lower by 0.2 to 1.3 eV, and 14 higher by 0.2 to 1.0. So the fastest rate at 250 °C moved over a hundredfold on 17 of 75 faces. Both searches share their potentials and their rules for sites, and can miss the same path. These are calculated steps on ideal slabs, and no forecast of whether or where a film grows, even where the methods agree. A rule that we built on such steps called 22 of 50 published cases of selective deposition rightly (44%), where always saying “no selectivity” gets 25."], "members": [{"member": "AcOH [acetic acid]", "r²SCAN+rVV10": -0.88, "rev-vdW-DF2": -0.78, "optB88-vdW": -1.15, "HSE06-D3(BJ)": -0.93, "ωB97M-V": -1.02}, {"member": "BuPO₃H₂ [butylphosphonic acid]", "r²SCAN+rVV10": -0.91, "rev-vdW-DF2": -0.81, "optB88-vdW": -1.18, "HSE06-D3(BJ)": -0.93, "ωB97M-V": -1.06}, {"member": "BuSH [butanethiol]", "r²SCAN+rVV10": -1.05, "rev-vdW-DF2": -0.92, "optB88-vdW": -1.32, "HSE06-D3(BJ)": -1.09, "ωB97M-V": -1.25}, {"member": "Hacac [acetylacetone (enol)]", "r²SCAN+rVV10": -0.74, "rev-vdW-DF2": -0.67, "optB88-vdW": -1.01, "HSE06-D3(BJ)": -0.81, "ωB97M-V": -0.86}, {"member": "Si(nPr)(OMe)₃ [trimethoxy(propyl)silane]", "r²SCAN+rVV10": -0.83, "rev-vdW-DF2": -0.72, "optB88-vdW": -1.1, "HSE06-D3(BJ)": -0.84, "ωB97M-V": -0.98}, {"member": "SiMe₂(NMe₂)₂ [bis(dimethylamino)dimethylsilane]", "r²SCAN+rVV10": -0.7, "rev-vdW-DF2": -0.57, "optB88-vdW": -0.98, "HSE06-D3(BJ)": -0.84, "ωB97M-V": -0.86}, {"member": "SiMe₃(NMe₂) [(dimethylamino)trimethylsilane]", "r²SCAN+rVV10": -0.82, "rev-vdW-DF2": -0.67, "optB88-vdW": -1.09, "HSE06-D3(BJ)": -0.93, "ωB97M-V": -1.02}, {"member": "aniline", "r²SCAN+rVV10": -0.81, "rev-vdW-DF2": -0.69, "optB88-vdW": -1.01, "HSE06-D3(BJ)": -0.86, "ωB97M-V": -0.94}]}, {"quantity": "the energy of the fastest reaction's top on the full layer, from the reactants, in eV", "methods_and_checks": ["Plane-wave PAW DFT on slabs in the DFT code. Learned potentials proposed the structures, r²SCAN+rVV10 converged them, and any other method is a single point on those. Energies have no zero-point terms. Each member has the fastest of its searched reactions, by transition-state theory at 250 °C and 10 Pa, so the sort can change along the series. A product can fall back until its by-product leaves, or until a further step uses it up, which is assumed to take a second. An H atom that splits off an arriving molecule on a metal is assumed not to return. The layer is one packing in a small periodic cell, on an ideal slab, and a missing molecule repeats in every cell. A real layer has a range of gaps, and boundaries and dirt, and can spread aside to make room. A co-reactant can also change it, as by hydrolysing a silane's remaining ligands. So these numbers don't say whether a real film grows. No barrier in a layer has been checked against a measurement. Forty cases on layers were searched again, from another seed and with twice the effort. In r²SCAN+rVV10, 76 bound states moved by 0.06 eV on average (5% of the binding), and three were lower by 0.2 to 0.9 eV. 126 reactions' tops moved by 0.15 eV (13% of their mean distance from the gas's level): 12 were lower by 0.2 to 1.3 eV, and 14 higher by 0.2 to 1.0. So the fastest rate at 250 °C moved over a hundredfold on 17 of 75 faces. Both searches share their potentials and their rules for sites, and can miss the same path. These are calculated steps on ideal slabs, and no forecast of whether or where a film grows, even where the methods agree. A rule that we built on such steps called 22 of 50 published cases of selective deposition rightly (44%), where always saying “no selectivity” gets 25."], "members": [{"member": "AcOH [acetic acid]", "note": "[C₂H₃O₂]* + Hf(MeCp)₂Me(OMe) → Me* + [C₂H₃O₂]Hf(MeCp)₂(OMe)*, where the inhibitor's group is in square brackets. Somewhere on its path other bonds changed too, or an inhibitor was pushed up.", "r²SCAN+rVV10": 1.04, "rev-vdW-DF2": 1.21, "optB88-vdW": 0.82, "HSE06-D3(BJ)": 1.08, "ωB97M-V": 0.88}, {"member": "BuPO₃H₂ [butylphosphonic acid]", "note": "[C₄H₁₀O₃P]H* + Hf(MeCp)₂Me(OMe) → [C₄H₁₀O₃P]Hf(MeCp)₂(OMe)* + CH₄, where the inhibitor's group is in square brackets. Somewhere on its path other bonds changed too, or an inhibitor was pushed up.", "r²SCAN+rVV10": 0.07, "rev-vdW-DF2": 0.2, "optB88-vdW": -0.2, "HSE06-D3(BJ)": 0.09, "ωB97M-V": 0.01}, {"member": "BuSH [butanethiol]", "note": "[C₄H₉S]* + Hf(MeCp)₂Me(OMe) → Me* + [C₄H₉S]Hf(MeCp)₂(OMe), where the inhibitor's group is in square brackets.", "r²SCAN+rVV10": 0.6, "rev-vdW-DF2": 0.8, "optB88-vdW": 0.37, "HSE06-D3(BJ)": 0.54, "ωB97M-V": 0.32}, {"member": "Hacac [acetylacetone (enol)]", "note": "[C₅H₇O₂]* + Hf(MeCp)₂Me(OMe) → Me* + [C₅H₇O₂]Hf(MeCp)₂(OMe)*, where the inhibitor's group is in square brackets. Its product has no bond to the surface, and may desorb. Somewhere on its path other bonds changed too, or an inhibitor was pushed up.", "r²SCAN+rVV10": 1.35, "rev-vdW-DF2": 1.48, "optB88-vdW": 1.09, "HSE06-D3(BJ)": 1.35, "ωB97M-V": 1.19}, {"member": "Si(nPr)(OMe)₃ [trimethoxy(propyl)silane]", "note": "[C₅H₁₃O₂Si]* + Hf(MeCp)₂Me(OMe) → Me* + [C₅H₁₃O₂Si]Hf(MeCp)₂(OMe)*, where the inhibitor's group is in square brackets. Its top is a constrained structure, and no saddle. Somewhere on its path other bonds changed too, or an inhibitor was pushed up.", "r²SCAN+rVV10": 2.42, "rev-vdW-DF2": 2.74, "optB88-vdW": 2.3, "HSE06-D3(BJ)": 2.58, "ωB97M-V": 2.15}, {"member": "SiMe₂(NMe₂)₂ [bis(dimethylamino)dimethylsilane]", "note": "O–H* + Hf(MeCp)₂Me(OMe) → O–Hf(MeCp)₂Me* + MeOH. Its top is a constrained structure, and no saddle. Its product has no bond to the surface, and may desorb. Somewhere on its path other bonds changed too, or an inhibitor was pushed up.", "r²SCAN+rVV10": 1.18, "rev-vdW-DF2": 1.37, "optB88-vdW": 0.88, "HSE06-D3(BJ)": 1.09, "ωB97M-V": 0.95}, {"member": "SiMe₃(NMe₂) [(dimethylamino)trimethylsilane]", "note": "O–H* + Hf(MeCp)₂Me(OMe) → O–Hf(MeCp)₂Me* + MeOH. Somewhere on its path other bonds changed too, or an inhibitor was pushed up.", "r²SCAN+rVV10": 1.5, "rev-vdW-DF2": 1.62, "optB88-vdW": 1.13, "HSE06-D3(BJ)": 1.43, "ωB97M-V": 1.39}, {"member": "aniline", "note": "[C₆H₆N]* + Hf(MeCp)₂Me(OMe) → Me* + [C₆H₆N]Hf(MeCp)₂(OMe), where the inhibitor's group is in square brackets. Its top is a constrained structure, and no saddle.", "r²SCAN+rVV10": 1.79, "rev-vdW-DF2": 1.97, "optB88-vdW": 1.55, "HSE06-D3(BJ)": 1.76, "ωB97M-V": 1.55}]}, {"quantity": "the whole precursor's adsorption energy on the layer with one molecule missing, in eV", "methods_and_checks": ["Plane-wave PAW DFT on slabs in the DFT code. Learned potentials proposed the structures, r²SCAN+rVV10 converged them, and any other method is a single point on those. Energies have no zero-point terms. Each member has the fastest of its searched reactions, by transition-state theory at 250 °C and 10 Pa, so the sort can change along the series. A product can fall back until its by-product leaves, or until a further step uses it up, which is assumed to take a second. An H atom that splits off an arriving molecule on a metal is assumed not to return. The layer is one packing in a small periodic cell, on an ideal slab, and a missing molecule repeats in every cell. A real layer has a range of gaps, and boundaries and dirt, and can spread aside to make room. A co-reactant can also change it, as by hydrolysing a silane's remaining ligands. So these numbers don't say whether a real film grows. No barrier in a layer has been checked against a measurement. Forty cases on layers were searched again, from another seed and with twice the effort. In r²SCAN+rVV10, 76 bound states moved by 0.06 eV on average (5% of the binding), and three were lower by 0.2 to 0.9 eV. 126 reactions' tops moved by 0.15 eV (13% of their mean distance from the gas's level): 12 were lower by 0.2 to 1.3 eV, and 14 higher by 0.2 to 1.0. So the fastest rate at 250 °C moved over a hundredfold on 17 of 75 faces. Both searches share their potentials and their rules for sites, and can miss the same path. These are calculated steps on ideal slabs, and no forecast of whether or where a film grows, even where the methods agree. A rule that we built on such steps called 22 of 50 published cases of selective deposition rightly (44%), where always saying “no selectivity” gets 25."], "members": [{"member": "AcOH [acetic acid]", "r²SCAN+rVV10": -0.75, "rev-vdW-DF2": -0.69, "optB88-vdW": -1.04, "HSE06-D3(BJ)": -0.84, "ωB97M-V": -0.88}, {"member": "BuPO₃H₂ [butylphosphonic acid]", "r²SCAN+rVV10": -1.16, "rev-vdW-DF2": -1.04, "optB88-vdW": -1.4, "HSE06-D3(BJ)": -1.28, "ωB97M-V": -1.24}, {"member": "BuSH [butanethiol]", "r²SCAN+rVV10": -0.91, "rev-vdW-DF2": -0.83, "optB88-vdW": -1.2, "HSE06-D3(BJ)": -1.01, "ωB97M-V": -1.08}, {"member": "Hacac [acetylacetone (enol)]", "r²SCAN+rVV10": -0.86, "rev-vdW-DF2": -0.75, "optB88-vdW": -1.12, "HSE06-D3(BJ)": -0.93, "ωB97M-V": -0.98}, {"member": "Si(nPr)(OMe)₃ [trimethoxy(propyl)silane]", "r²SCAN+rVV10": -1.11, "rev-vdW-DF2": -0.97, "optB88-vdW": -1.37, "HSE06-D3(BJ)": -1.21, "ωB97M-V": -1.27}, {"member": "SiMe₂(NMe₂)₂ [bis(dimethylamino)dimethylsilane]", "r²SCAN+rVV10": -1.4, "rev-vdW-DF2": -1.23, "optB88-vdW": -1.71, "HSE06-D3(BJ)": -1.67, "ωB97M-V": -1.55}, {"member": "SiMe₃(NMe₂) [(dimethylamino)trimethylsilane]", "r²SCAN+rVV10": -1.13, "rev-vdW-DF2": -0.95, "optB88-vdW": -1.42, "HSE06-D3(BJ)": -1.38, "ωB97M-V": -1.35}, {"member": "aniline", "r²SCAN+rVV10": -0.91, "rev-vdW-DF2": -0.73, "optB88-vdW": -1.13, "HSE06-D3(BJ)": -0.99, "ωB97M-V": -1.11}]}, {"quantity": "the energy of the fastest reaction's top on the layer with one molecule missing, from the reactants, in eV", "methods_and_checks": ["Plane-wave PAW DFT on slabs in the DFT code. Learned potentials proposed the structures, r²SCAN+rVV10 converged them, and any other method is a single point on those. Energies have no zero-point terms. Each member has the fastest of its searched reactions, by transition-state theory at 250 °C and 10 Pa, so the sort can change along the series. A product can fall back until its by-product leaves, or until a further step uses it up, which is assumed to take a second. An H atom that splits off an arriving molecule on a metal is assumed not to return. The layer is one packing in a small periodic cell, on an ideal slab, and a missing molecule repeats in every cell. A real layer has a range of gaps, and boundaries and dirt, and can spread aside to make room. A co-reactant can also change it, as by hydrolysing a silane's remaining ligands. So these numbers don't say whether a real film grows. No barrier in a layer has been checked against a measurement. Forty cases on layers were searched again, from another seed and with twice the effort. In r²SCAN+rVV10, 76 bound states moved by 0.06 eV on average (5% of the binding), and three were lower by 0.2 to 0.9 eV. 126 reactions' tops moved by 0.15 eV (13% of their mean distance from the gas's level): 12 were lower by 0.2 to 1.3 eV, and 14 higher by 0.2 to 1.0. So the fastest rate at 250 °C moved over a hundredfold on 17 of 75 faces. Both searches share their potentials and their rules for sites, and can miss the same path. These are calculated steps on ideal slabs, and no forecast of whether or where a film grows, even where the methods agree. A rule that we built on such steps called 22 of 50 published cases of selective deposition rightly (44%), where always saying “no selectivity” gets 25."], "members": [{"member": "AcOH [acetic acid]", "note": "O–H* + Hf(MeCp)₂Me(OMe) → O–Hf(MeCp)₂Me* + MeOH. Somewhere on its path inhibitors have moved across the face, with no barrier calculated for that. Somewhere on its path other bonds changed too, or an inhibitor was pushed up.", "r²SCAN+rVV10": 0.63, "rev-vdW-DF2": 0.85, "optB88-vdW": 0.4, "HSE06-D3(BJ)": 0.75, "ωB97M-V": 0.45}, {"member": "BuPO₃H₂ [butylphosphonic acid]", "note": "O–H* + Hf(MeCp)₂Me(OMe) → O–Hf(MeCp)₂(OMe)* + CH₄. Its product has no bond to the surface, and may desorb. Somewhere on its path other bonds changed too, or an inhibitor was pushed up.", "r²SCAN+rVV10": -0.29, "rev-vdW-DF2": -0.15, "optB88-vdW": -0.57, "HSE06-D3(BJ)": -0.36, "ωB97M-V": -0.33}, {"member": "BuSH [butanethiol]", "note": "O–H* + Hf(MeCp)₂Me(OMe) → O–Hf(MeCp)₂Me* + MeOH.", "r²SCAN+rVV10": -0.49, "rev-vdW-DF2": -0.32, "optB88-vdW": -0.72, "HSE06-D3(BJ)": -0.54, "ωB97M-V": -0.64}, {"member": "Hacac [acetylacetone (enol)]", "note": "O–H* + Hf(MeCp)₂Me(OMe) → O–Hf(MeCp)₂(OMe)* + CH₄. Somewhere on its path other bonds changed too, or an inhibitor was pushed up.", "r²SCAN+rVV10": 1.16, "rev-vdW-DF2": 1.21, "optB88-vdW": 0.77, "HSE06-D3(BJ)": 1.14, "ωB97M-V": 1.2}, {"member": "Si(nPr)(OMe)₃ [trimethoxy(propyl)silane]", "note": "O–H* + Hf(MeCp)₂Me(OMe) → O–Hf(MeCp)₂Me* + MeOH. Its top is a constrained structure, and no saddle. Somewhere on its path other bonds changed too, or an inhibitor was pushed up. Its products apart lie higher still.", "r²SCAN+rVV10": 0.51, "rev-vdW-DF2": 0.79, "optB88-vdW": 0.3, "HSE06-D3(BJ)": 0.56, "ωB97M-V": 0.31}, {"member": "SiMe₂(NMe₂)₂ [bis(dimethylamino)dimethylsilane]", "note": "O–H* + Hf(MeCp)₂Me(OMe) → O–Hf(MeCp)₂Me* + MeOH.", "r²SCAN+rVV10": -0.36, "rev-vdW-DF2": -0.11, "optB88-vdW": -0.61, "HSE06-D3(BJ)": -0.58, "ωB97M-V": -0.53}, {"member": "SiMe₃(NMe₂) [(dimethylamino)trimethylsilane]", "note": "O–H* + Hf(MeCp)₂Me(OMe) → O–Hf(MeCp)₂(OMe)* + CH₄. Somewhere on its path other bonds changed too, or an inhibitor was pushed up.", "r²SCAN+rVV10": 0.43, "rev-vdW-DF2": 0.65, "optB88-vdW": 0.14, "HSE06-D3(BJ)": 0.28, "ωB97M-V": 0.46}, {"member": "aniline", "note": "O–H* + Hf(MeCp)₂Me(OMe) → O–Hf(MeCp)₂Me* + MeOH. Somewhere on its path other bonds changed too, or an inhibitor was pushed up.", "r²SCAN+rVV10": 1.27, "rev-vdW-DF2": 1.34, "optB88-vdW": 0.83, "HSE06-D3(BJ)": 1.29, "ωB97M-V": 1.0}]}]}